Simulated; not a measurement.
{"reaction": "WHBr4 + SiH4 → WH2Br3 + SiH3Br", "what": "Exchange of ligands in the gas: Br on W changes places with H on the Si of SiH4.", "about": "One reaction of two uncharged molecules in the gas. The first is a precursor for atomic layer or chemical vapour deposition, a fragment of one or the product of its earlier exchanges, and the other a co-reactant, etchant, by-product or radical that it may meet. Such reactions run where doses overlap, and are only analogues of those on a surface. The reaction was listed by rule, so the same pair may react faster in another way, and its molecules may never have been made. Each is taken as a monomer, though some, such as BH3 and many of Al's, dimerise. Formulas show which atoms are joined, and no multiple bonds.", "method": {"program": "PySCF 2.15.1, in Gaussian basis sets with density fitting. Elements beyond Kr have scalar-relativistic core potentials, and lighter ones no relativity.", "search": "The learned potential OrbMol-v2 searched each molecule's shapes, conformers and spins. It sought the path from random guesses with the bonds half made, and by drawing the free molecules together, and followed each saddle down on both sides. Isomers of one complex are taken to interconvert freely.", "structures": "The lowest few forms of each molecule and the lowest path's saddles were relaxed in ωB97X-D3(BJ), in def2-TZVP with def2-SVP on C and H. So were that path's intermediates, and the reactants' complex and the deepest one where the potential binds them by over 34 kJ/mol, in one whole spin. That functional also gave the harmonic vibrations (by finite differences), the dipoles, the Mayer bond orders and the Hirshfeld charges, whose free atoms are spherical, spin-restricted Hartree–Fock ones. A structure that is marked as repeated is ωB97X-V's instead, as are its vibrations.", "energies": "Single points on those structures in def2-TZVPD, with no counterpoise correction. ωB97M-V is the main method, and each molecule has the spin that is lowest in it. Open shells are unrestricted, and so is a singlet saddle, pair's complex or molecule with a partly filled d shell, where ωB97X-D3(BJ) finds that lower. Those states were tested for stability only in that functional, from which the others start. The d⁰ molecules of Cr, Ru and Os were tested too, unless a doubt says otherwise, but are taken as open shells only where all four functionals prefer that by 8 kJ/mol or more, since exact exchange favours it. Other singlet molecules are restricted and untested. r²SCAN has no exact exchange, and usually puts barriers too low. Spin–orbit coupling is left out, but for the levels of free O, OH and halogen atoms, which are from separate first-order PBE0 runs in our DFT code.", "CCSD(T)": "On restricted Hartree–Fock orbitals with a frozen core, in def2-TZVPP, plus MP2's change on going to def2-QZVPP. It isn't extrapolated to a complete basis. Transition metals' outer s and p shells, and the d shells of Ga to Br and In to I, are correlated in these valence bases with no counterpoise correction, which overbinds their saddles and complexes (by up to 26 kJ/mol, or 39%, in a few tests in MP2).", "thermal_terms": "Ideal gases at 1 bar, of rigid rotors with unscaled harmonic vibrations, each in one conformer. The entropy of modes under about 100 cm⁻¹ is damped by Grimme's formula. All the methods share these terms.", "rates": "Transition-state theory from the free reactants over each saddle, with Eckart's tunnelling. That is in series with their meeting, as hard spheres 5 Å across, and with the products' parting, by detailed balance with such a meeting (or for a single product, with its falling apart at kT/h). They're forward rates, in the limit of high pressure, with any complex in a steady state. An error of 10 kJ/mol changes one eightfold at 300 °C. The shared entropies' error can be tenfold too, and isn't in the spread."}, "known_errors": ["Against measurements on small molecules, ωB97M-V missed three of our five marks. Its reaction enthalpies are off by 7 kJ/mol on average (8%) in 27 cases with no transition metal, which passed, and by 20 (24%) in 14 with one, which missed. Its 16 rates of abstraction are off threefold on average, which passed. Its 12 other rates are off twentyfold, and their changes between like cases by 106%, which missed. The worst are its only two of transition metals: Ti(NMe2)4 with NH3 is ten million times too slow, for no known reason, and Fe(CO)4 with H2, which changes spin, 20,000 times too fast. Its 20 activation energies are off by 7 kJ/mol (42%), which missed. In that order CCSD(T), which lacks that Ti case, is off by 6%, 16%, elevenfold, eightfold and 21%. Four more cases have no calculated rate. Nearly all the rates are of silanes and germanes, and none is of Mo, W, Ru, Rh or Ir, nor of an exchange between centres, a silylation, an addition to an oxo or a transfer of O.", "In 47 random cases with a rate, most of them small, a separate search from other random starts gave one over ten times higher in 1 (2%), by 300,000 times, and over ten times lower in 2.", "DFT refines only the potential's lowest saddle for a stage, unless that fails. "], "molecules": {"WHBr4": {"spin": "doublet", "reacting_bonds": ["W–Br 2.42 Å, order 1.16"], "charges_e": ["W +0.38"], "dipole_D": 0.37, "symmetry_number": 2}, "SiH4": {"spin": "singlet", "reacting_bonds": ["Si–H 1.48 Å, order 0.96"], "charges_e": ["Si +0.29"], "dipole_D": 0.0, "symmetry_number": 12}, "WH2Br3": {"spin": "doublet", "reacting_bonds": ["W–H 1.66 Å, order 0.92"], "charges_e": ["W +0.35"], "dipole_D": 0.55, "symmetry_number": 1}, "SiH3Br": {"spin": "singlet", "reacting_bonds": ["Si–Br 2.21 Å, order 1.13"], "charges_e": ["Si +0.31"], "dipole_D": 1.37, "symmetry_number": 3}}, "reaction_enthalpy_at_298_K_kJ_mol": {"ωB97M-V": -8.8, "PW6B95-D3(BJ)": 7.2, "PBE0-D3(BJ)": 0.9, "r²SCAN-D4": 7.5, "CCSD(T)": -2.7, "range": "16.3 kJ/mol, of values near zero", "signs": "differ"}, "of_which_zero_point_kJ_mol": 0.7, "reaction_entropy_at_298_K_J_mol_K": 32.1, "ωB97M-V_reaction_free_energy_at_1_bar_kJ_mol": {"100 °C": -21.2, "200 °C": -25.0, "300 °C": -29.1, "400 °C": -33.2}, "paths": [{"whole_spin": "doublet", "tries": 192, "path": "The lowest found. A lower one may exist.", "stages": [{"repeated": "So it was repeated in ωB97X-V, which gave any structure and vibrations here. ", "saddle_between": "the reactants' complex and the products' complex, by descents in DFT", "imaginary_mode_cm-1": "201i", "enthalpy_over_the_free_reactants_at_298_K_kJ_mol": {"ωB97M-V": 42.0, "PW6B95-D3(BJ)": 39.5, "PBE0-D3(BJ)": 37.0, "r²SCAN-D4": 48.3, "range": "11.3 kJ/mol, 27% of their mean size", "signs": "agree"}, "of_which_zero_point_kJ_mol": 5.9, "entropy_at_298_K_J_mol_K": -152.1, "parting": ["W–Br 2.64 Å, order 0.59", "Si–H 1.83 Å, order 0.30"], "forming": ["W–H 1.73 Å, order 0.61", "Si–Br 2.54 Å, order 0.61"], "other_bonds_between_the_two": ["W–Si 3.13 Å, order 0.23"], "charge_on_the_first_reactants_atoms_e": -0.05, "spin_on_them": 0.99, "structure_Å": "W 0.00 0.00 0.00; Br 2.25 -0.50 -1.30; Br -0.21 2.02 -1.31; Br -0.58 -2.36 -0.54; Br -1.81 0.37 1.53; H 1.11 0.89 0.88; Si 2.29 -1.99 0.76; H 2.79 -3.05 -0.15; H 3.36 -1.20 1.40; H 1.02 -0.74 1.18; H 1.50 -2.70 1.79"}]}], "rates": {"°C": [100, 200, 300, 400], "log10_rate_constant_cm3_per_molecule_and_s": {"ωB97M-V": [-20.2, -18.8, -17.8, -17.1], "PW6B95-D3(BJ)": [-19.9, -18.5, -17.6, -16.9], "PBE0-D3(BJ)": [-19.5, -18.2, -17.3, -16.7], "r²SCAN-D4": [-21.1, -19.5, -18.4, -17.6], "range": [1.6, 1.3, 1.1, 0.9]}, "ωB97M-V_log10_chance_per_collision": [-10.8, -9.4, -8.5, -7.8], "ωB97M-V_limited_at_300_°C_by": "a saddle", "ωB97M-V_tunnelling_factor_at_the_highest_saddle": [1.0, 1.0, 1.0, 1.0]}, "doubts": ["An open 5d shell has strong spin–orbit coupling, which is left out, and can move these energies by tens of kJ/mol."], "run_times": ["search over shapes, conformers and spins, with the learned potential OrbMol-v2, 4 runs (5 to 6 atoms): 13 to 17 s each on 4 vCPUs (AMD EPYC, Intel Xeon).", "ωB97X-D3(BJ) relaxations and vibrations, and single points in four functionals, in PySCF, 3 runs (6 atoms): 1,287 to 2,818 s each on 16 vCPUs (AMD EPYC, Intel Xeon).", "ωB97X-D3(BJ) relaxations and vibrations, and single points in four functionals, in PySCF, 2 runs (5 atoms): 24 to 60 s each on 4 vCPUs (AMD EPYC).", "search for a reaction's path, with the learned potential OrbMol-v2, 2 runs (11 atoms): 216 to 255 s each on 16 vCPUs (AMD EPYC, Intel Xeon).", "ωB97X-D3(BJ) saddle search and vibrations, and single points in four functionals, in PySCF (11 atoms): 4,677 s on 16 vCPUs (AMD EPYC).", "ωB97X-V saddle search and vibrations, and single points in four functionals, in PySCF (11 atoms): 7,747 s on 32 vCPUs (AMD EPYC).", "CCSD(T) in a triple-zeta basis, and MP2 in that and a quadruple-zeta one, in PySCF (6 atoms): 5,415 s on 32 vCPUs (AMD EPYC).", "CCSD(T) in a triple-zeta basis, and MP2 in that and a quadruple-zeta one, in PySCF, 2 runs (5 atoms): 31 to 38 s each on 4 vCPUs (AMD EPYC).", "search for forms with the ligands in other places, with the learned potential OrbMol-v2 (6 atoms): 22 s on 4 vCPUs (AMD EPYC).", "CCSD(T) in a triple-zeta basis, and MP2 in that and a quadruple-zeta one, in PySCF (6 atoms): 3,387 s on 16 vCPUs (AMD EPYC)."]}